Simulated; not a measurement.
{"series": "Wet etching by H₃O⁺ (hydrolysis), with 3 further water molecules: MF₃–OM(OH)₃", "what_changes": "the element M", "about": "These values are gathered from the members' own records, and the series may have further members that aren't given here. A pair of members is compared in the methods that have both. The methods disagree on it if two put it in opposite orders, each by more than any stated margin, and it's otherwise too close to tell if one is within that margin. Signs are counted likewise. A percentage is null where the mean size is within the margin. Agreement between methods doesn't show that they're right.", "quantities": [{"quantity": "the free-energy barrier at 25 °C, in kJ/mol, as the largest rise from the separate reactants, their complex or an intermediate", "methods_and_checks": ["Each cluster is a free molecule, whose name gives the bond that breaks after a dash, or as atoms 1 and 2 of its SMILES, and one step's rate isn't a film's etch rate. The functionals' values are def2-TZVPD single points by PySCF 2.15.1, in SMD water unless another continuum is named, on B3LYP-D4's structures, which a learned potential proposed, and with B3LYP-D4's vibrations. Any CCSD(T) is Psi4 1.11's DLPNO, with MP2's correction to the basis limit and ωB97M-V's solvation. The separate reactants are the cluster alone, and the etchant with its waters, each at 1 mol/L but for water, which is pure. Every method's barrier is along the path whose top is the lowest found by ωB97M-V, though it may start from a minimum beside that path, and every method's highest free energy is on that same path, which needn't be the lowest by the other methods. These calculations missed their check against measurements. ωB97M-V's barriers are 13 kJ/mol (17%) off on average for molecules in water, and order 49 of 53 clearly different pairs rightly, but its differences are about as far off as the measured ones are large. Against films' etch rates it's 27 kJ/mol (30%) off for Si, Ge and their compounds, and 44 (54%) too low for metals' oxides. It orders only 24 of 35 clear pairs of films rightly, and wrongly makes nitride faster than silica in dilute HF, and Ge slower than Si in H₂O₂.", {"for": ["SiF₃–OSi(OH)₃"], "about": "H₃O⁺ has to stay beside the bond, and one of its own few waters attacks, so its barrier is probably higher than in a bath. "}, "Water's own path also runs in such a bath, so a barrier above water's doesn't mean that this etchant slows the step.", {"for": ["SnF₃–OSn(OH)₃", "TiF₃–OTi(OH)₃", "ZrF₃–OZr(OH)₃", "HfF₃–OHf(OH)₃"], "about": "A metal starts with at most four neighbours here, fewer than it has in many solids, and so may react far more easily than its film. Its levels include its uptake of water, which is taken to be fast, so they aren't like for like with a nonmetal's. It can take up only the case's own few waters, which it shares with any second metal, so it may still have too few."}], "members": [{"member": "SiF₃–OSi(OH)₃", "note": "Associative.", "PBE0-D3(BJ)": 68.4, "r²SCAN-D4": 63.3, "LC-ωPBE-D3(BJ)": 72.7, "CCSD(T)": 83.1, "ωB97M-V in C-PCM": 83.0}, {"member": "SnF₃–OSn(OH)₃", "note": "Hydrolysis.", "ωB97M-V": 65.5, "PBE0-D3(BJ)": 59.7, "r²SCAN-D4": 63.6, "LC-ωPBE-D3(BJ)": 65.5, "ωB97M-V in C-PCM": 73.0}, {"member": "TiF₃–OTi(OH)₃", "note": "Hydrolysis.", "ωB97M-V": 53.2, "PBE0-D3(BJ)": 51.9, "r²SCAN-D4": 62.0, "LC-ωPBE-D3(BJ)": 43.4, "ωB97M-V in C-PCM": 72.1}, {"member": "ZrF₃–OZr(OH)₃", "note": "Hydrolysis.", "ωB97M-V": 59.5, "PBE0-D3(BJ)": 51.5, "r²SCAN-D4": 56.4, "LC-ωPBE-D3(BJ)": 53.6, "ωB97M-V in C-PCM": 65.9}, {"member": "HfF₃–OHf(OH)₃", "note": "Hydrolysis.", "ωB97M-V": 72.0, "PBE0-D3(BJ)": 64.8, "r²SCAN-D4": 66.3, "LC-ωPBE-D3(BJ)": 71.2, "ωB97M-V in C-PCM": 78.9}]}, {"quantity": "the path's highest free energy above the separate reactants at 25 °C, in kJ/mol", "methods_and_checks": ["Each cluster is a free molecule, whose name gives the bond that breaks after a dash, or as atoms 1 and 2 of its SMILES, and one step's rate isn't a film's etch rate. The functionals' values are def2-TZVPD single points by PySCF 2.15.1, in SMD water unless another continuum is named, on B3LYP-D4's structures, which a learned potential proposed, and with B3LYP-D4's vibrations. Any CCSD(T) is Psi4 1.11's DLPNO, with MP2's correction to the basis limit and ωB97M-V's solvation. The separate reactants are the cluster alone, and the etchant with its waters, each at 1 mol/L but for water, which is pure. Every method's barrier is along the path whose top is the lowest found by ωB97M-V, though it may start from a minimum beside that path, and every method's highest free energy is on that same path, which needn't be the lowest by the other methods. These calculations missed their check against measurements. ωB97M-V's barriers are 13 kJ/mol (17%) off on average for molecules in water, and order 49 of 53 clearly different pairs rightly, but its differences are about as far off as the measured ones are large. Against films' etch rates it's 27 kJ/mol (30%) off for Si, Ge and their compounds, and 44 (54%) too low for metals' oxides. It orders only 24 of 35 clear pairs of films rightly, and wrongly makes nitride faster than silica in dilute HF, and Ge slower than Si in H₂O₂.", {"for": ["SiF₃–OSi(OH)₃"], "about": "H₃O⁺ has to stay beside the bond, and one of its own few waters attacks, so its barrier is probably higher than in a bath. "}, "Water's own path also runs in such a bath, so a barrier above water's doesn't mean that this etchant slows the step.", {"for": ["SnF₃–OSn(OH)₃", "TiF₃–OTi(OH)₃", "ZrF₃–OZr(OH)₃", "HfF₃–OHf(OH)₃"], "about": "A metal starts with at most four neighbours here, fewer than it has in many solids, and so may react far more easily than its film. Its levels include its uptake of water, which is taken to be fast, so they aren't like for like with a nonmetal's. It can take up only the case's own few waters, which it shares with any second metal, so it may still have too few."}], "members": [{"member": "SiF₃–OSi(OH)₃", "PBE0-D3(BJ)": 68.4, "r²SCAN-D4": 63.3, "LC-ωPBE-D3(BJ)": 72.7, "CCSD(T)": 83.1, "ωB97M-V in C-PCM": 83.0}, {"member": "SnF₃–OSn(OH)₃", "ωB97M-V": -88.6, "PBE0-D3(BJ)": -72.7, "r²SCAN-D4": -98.3, "LC-ωPBE-D3(BJ)": -82.7, "ωB97M-V in C-PCM": -86.9}, {"member": "TiF₃–OTi(OH)₃", "ωB97M-V": 0.9, "PBE0-D3(BJ)": 28.1, "r²SCAN-D4": 15.6, "LC-ωPBE-D3(BJ)": 9.6, "ωB97M-V in C-PCM": 7.0}, {"member": "ZrF₃–OZr(OH)₃", "ωB97M-V": -68.0, "PBE0-D3(BJ)": -41.9, "r²SCAN-D4": -58.6, "LC-ωPBE-D3(BJ)": -60.7, "ωB97M-V in C-PCM": -100.5}, {"member": "HfF₃–OHf(OH)₃", "ωB97M-V": -83.4, "PBE0-D3(BJ)": -57.0, "r²SCAN-D4": -74.6, "LC-ωPBE-D3(BJ)": -76.9, "ωB97M-V in C-PCM": -112.2}]}]}